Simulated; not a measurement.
{"material": "P3₁21 Se(10-10) on P-3m1 La₂O₂S(01-11)", "family": "junctions of semiconductors and insulators", "design": {"substrate": "La2O2S", "film": "Se", "fit": 1}, "method": "One abrupt interface between two stoichiometric slabs in vacuum, at 0 K, with the film strained to the substrate. Indices are on the axes of each space group's standard setting. Each crystal was relaxed beforehand in r²SCAN+rVV10 in VASP. The learned potential PET-MAD ranked its faces and endings, and with D3 chose the arrangement, and but for magnetic metals and some other magnets set the film's thinning and inner displacements and each slab's far face, which DFT holds as they are. r²SCAN+rVV10 in our DFT code (PAW, 480 eV, dipole correction) relaxed up to 6 Å on each side of the interface, and the same atoms of each slab alone, for up to three pairs of endings. The values are those of the pair with the highest work of separation less the cost of its two cuts, which is the potential's less what the bare slabs gain in DFT. Band edges are those of the unstrained bulk crystals in HSE06, plus any spin–orbit shift from r²SCAN in VASP, lined up by the atoms' potentials in each slab's middle, and followed to the interface along any field there.", "check_against_measurements": {"summary": "The valence offsets were compared with published measurements on 103 pairs, whatever face was measured, and the conduction offsets on 40, many of them derived from measured gaps. They were 0.91 and 0.93 eV off (root mean square). Half of the valence offsets were within 0.38 eV, but 19 missed by over 1 eV, and the worst by 3.9 eV. Sorted afterwards, those with a face that is said to be made neutral by a partly filled plane, or with a warning of a field, did no better than predicting no change, and those with a gap of over 6 eV were about 1.2 eV off. The work and the dipole are unchecked. About a fifth of the library was added after this comparison: most of its magnets, ordered alloys and semimetals, every crystal of over 24 atoms, and those with Pr, Nd or a noble gas.", "properties": {"valence offset": {"bar": "missed, with a mean error in a change of 0.92 eV, against a bar of 0.35 and 1.76 for predicting no change", "least_change_taken_as_resolved": "0.95 eV"}, "conduction offset": {"bar": "missed, with a mean error in a change of 0.70 eV, against a bar of 0.35 and 1.42 for predicting no change", "least_change_taken_as_resolved": "0.95 eV"}}}, "warnings": ["Nothing tests how far the two crystals would react in time, or whether this interface could be grown. Other faces, endings or oxygen contents can give very different values."], "substrate": {"formula": "La2O2S", "space_group": "P-3m1", "lattice_lengths_A": [4.042, 4.042, 6.931], "face": "(01-11)", "cells_in_the_ending": 1, "outer_planes_before_relaxing": "O, LaS at 0.8 Å, La at 1.1 Å, O at 1.8 Å", "on_the_relaxed_bare_face": "each element's outermost atom lies at a depth of 0.0 Å for O, 0.5 Å for La and 0.6 Å for S", "hse06_gap_eV": 4.08, "r2scan_rvv10_gap_without_spin_orbit_coupling_eV": 3.34, "spin_orbit_coupling_included": true, "bare_ionisation_energy_eV": 5.66, "bare_electron_affinity_eV": 1.58}, "film": {"formula": "Se", "space_group": "P3_121", "lattice_lengths_A": [4.312, 4.312, 5.031], "face": "(10-10)", "cells_in_the_ending": 1, "outer_planes_before_relaxing": "Se, Se at 0.9 Å, Se at 1.7 Å", "note": "The lattice lengths are the unstrained crystal's, and the bare levels the strained film's.", "hse06_gap_eV": 1.57, "r2scan_rvv10_gap_without_spin_orbit_coupling_eV": 1.09, "spin_orbit_coupling_included": true, "bare_ionisation_energy_eV": 5.37, "bare_electron_affinity_eV": 3.8}, "fit": "6 cells of Se(10-10) on 4 of La₂O₂S(01-11), with [0001] along [10-1-1], in 125.6 Å² and 228 atoms; the film is strained by −1.3% and −2.3% in the plane and +3.0% along its normal", "values": {"valence_offset_eV": 0.63, "conduction_offset_eV": -1.87, "work_of_separation_J_per_m2": 0.38, "shortest_distance_across_A": 2.63, "interface_dipole_eV": 0.34, "alignment": "straddling (type I), with the lower conduction edge in Se and the higher valence edge in Se"}, "standard_errors": {}, "definitions": {"valence_offset_eV": "The film's valence edge less the substrate's.", "conduction_offset_eV": "The film's conduction edge less the substrate's.", "work_of_separation_J_per_m2": "The energy to part the interface into two relaxed slabs, with the film still strained.", "shortest_distance_across_A": "The shortest distance between an atom of the substrate and one of the film.", "interface_dipole_eV": "How far joining raises the film's levels against the substrate's, from where a common vacuum level puts them."}, "search": ["the learned potential PET-MAD, with D3's dispersion, relaxed 32 placings, and has a work of separation of 0.54 J/m² for this one", "La₂O₂S ends, before relaxing and in one cell of its face, in O, LaS at 0.8 Å, La at 1.1 Å, O at 1.8 Å", "Se ends, before relaxing and in one cell of its face, in Se, Se at 0.9 Å, Se at 1.7 Å", "Se is chiral, and the search may have laid it in either hand"], "other_endings": [], "bonding": "shortest distance across 2.63 Å (Se–O, the film's atom first); contacts within 1.17 times their covalent radii and 0.7 Å of both atoms' shortest: Se–La 6.4 per nm² at 3.22–3.75 Å", "structure": {"cell_A": [[6.064, 7.765, 0.0], [-10.106, 7.765, 0.0], [0.0, 0.0, 53.76]], "symbols": "O La S La O O La S La O O La S La O O La S La O O La S La O O La S La O O La S La O O La S La O O La S La O O La S La O O La S La O O La S La O O La S La O O La S La O O La S La O O La S La O O La S La O O La S La O O La S La O O La S La O O La S La O O La S La O O La S La O O La S La O Se Se Se Se Se Se Se Se Se Se Se Se Se Se Se Se Se Se Se Se Se Se Se Se Se Se Se Se Se Se Se Se Se Se Se Se Se Se Se Se Se Se Se Se Se Se Se Se Se Se Se Se Se Se Se Se Se Se Se Se Se Se Se Se Se Se Se Se Se Se Se Se Se Se Se Se Se Se Se Se Se Se Se Se Se Se Se Se Se Se Se Se Se Se Se Se Se Se Se Se Se Se Se Se Se Se Se Se", "substrate_atoms": 120, "positions_from_the_learned_potential_A": [[-2.02, 11.27, 6.66], [-4.05, 10.19, 7.19], [-2.02, 7.83, 7.24], [-2.02, 13.36, 7.61], [-4.04, 12.32, 8.36], [-4.04, 9.67, 9.53], [-2.02, 8.57, 10.26], [-8.09, 6.31, 10.47], [-4.04, 11.81, 10.66], [-2.02, 10.73, 11.37], [-2.02, 8.09, 12.65], [-8.08, 6.99, 13.41], [-4.04, 12.5, 13.57], [-2.02, 10.24, 13.74], [-4.04, 9.15, 14.49], [-8.08, 6.51, 15.78], [-4.04, 13.18, 16.53], [-2.02, 10.92, 16.7], [-4.04, 8.66, 16.86], [-4.04, 15.34, 17.62], [-4.06, 12.74, 18.88], [-2.04, 11.64, 19.62], [-4.05, 9.38, 19.8], [-4.05, 14.88, 20.03], [-2.03, 13.78, 20.71], [-2.04, 11.11, 21.89], [-4.04, 10.07, 22.76], [-6.09, 7.83, 22.91], [-1.99, 13.26, 23.07], [-4.03, 12.18, 23.57], [-4.05, 3.5, 6.66], [-0.01, 10.19, 7.19], [2.02, 7.83, 7.24], [-4.04, 5.59, 7.61], [-0.0, 12.32, 8.36], [-0.0, 9.67, 9.53], [2.02, 8.57, 10.26], [-4.04, 6.31, 10.47], [-0.0, 11.81, 10.66], [2.02, 10.73, 11.37], [2.02, 8.09, 12.65], [-4.04, 6.99, 13.41], [-6.06, 4.73, 13.57], [2.02, 10.24, 13.74], [0.0, 9.15, 14.49], [-4.04, 6.51, 15.78], [-6.06, 5.42, 16.53], [-4.04, 3.16, 16.7], [-0.0, 8.66, 16.86], [-6.06, 7.57, 17.62], [-6.07, 4.96, 18.87], [-4.03, 3.88, 19.6], [0.0, 9.38, 19.75], [-6.07, 7.11, 20.0], [-4.03, 6.03, 20.68], [-4.0, 3.36, 21.86], [0.02, 10.09, 22.61], [-1.99, 7.87, 22.92], [-4.04, 5.57, 23.03], [0.04, 12.25, 23.41], [-6.07, 11.27, 6.66], [-8.09, 10.19, 7.19], [-6.07, 7.83, 7.24], [4.04, 5.59, 7.61], [2.02, 4.56, 8.36], [-8.09, 9.67, 9.53], [-6.07, 8.57, 10.26], [4.04, 6.31, 10.47], [2.02, 4.05, 10.66], [-6.06, 10.73, 11.37], [-6.06, 8.09, 12.65], [4.04, 6.99, 13.41], [2.02, 4.73, 13.57], [-6.06, 10.24, 13.74], [-8.08, 9.15, 14.49], [4.04, 6.51, 15.78], [2.02, 5.42, 16.53], [-6.06, 10.92, 16.7], [-8.08, 8.66, 16.86], [2.02, 7.57, 17.62], [2.04, 4.97, 18.89], [-6.06, 11.64, 19.67], [-8.09, 9.38, 19.8], [2.04, 7.11, 20.02], [4.05, 6.01, 20.77], [-6.06, 11.11, 21.96], [-8.1, 10.12, 22.72], [0.01, 0.1, 22.97], [4.04, 5.53, 23.17], [2.03, 4.51, 23.55], [-0.0, 3.5, 6.66], [-2.03, 2.42, 7.19], [-0.0, 0.06, 7.24], [-0.0, 5.59, 7.61], [-2.02, 4.56, 8.36], [-2.02, 1.91, 9.53], [-0.0, 0.81, 10.26], [-0.0, 6.31, 10.47], [-2.02, 4.05, 10.66], [0.0, 2.96, 11.37], [-0.0, 0.32, 12.65], [0.0, 6.99, 13.41], [-2.02, 4.73, 13.57], [-0.0, 2.48, 13.74], [4.04, 9.15, 14.49], [-0.0, 6.51, 15.78], [-2.02, 5.42, 16.53], [-0.0, 3.16, 16.7], [4.04, 8.66, 16.86], [-2.02, 7.57, 17.62], [-2.0, 4.97, 18.87], [0.01, 3.88, 19.64], [-2.01, 1.61, 19.79], [-2.01, 7.12, 20.0], [0.01, 6.02, 20.71], [-0.0, 3.37, 21.93], [-2.03, 2.37, 22.74], [2.0, 7.89, 22.88], [-0.0, 5.57, 23.11], [-2.04, 4.53, 23.53], [0.66, 8.52, 47.1], [-1.49, 8.06, 46.29], [-1.36, 5.89, 45.36], [-1.09, 9.65, 43.12], [0.12, 6.64, 42.25], [-3.13, 7.03, 41.38], [0.59, 8.34, 39.29], [-1.56, 7.93, 38.4], [-1.44, 5.73, 37.53], [-1.1, 9.63, 35.44], [0.12, 6.64, 34.55], [-3.13, 7.03, 33.69], [0.59, 8.34, 31.59], [-1.6, 7.95, 30.74], [-1.52, 5.77, 29.84], [-1.31, 9.4, 27.52], [0.16, 6.25, 26.51], [-3.21, 6.66, 26.0], [-2.37, 4.63, 47.1], [-4.52, 4.18, 46.29], [1.67, 9.77, 45.36], [-4.12, 5.77, 43.12], [-2.91, 2.75, 42.25], [-0.09, 10.91, 41.38], [-2.44, 4.46, 39.29], [-4.59, 4.05, 38.4], [1.59, 9.62, 37.53], [-4.13, 5.75, 35.44], [-2.91, 2.75, 34.55], [-0.09, 10.91, 33.69], [-2.44, 4.46, 31.59], [-4.64, 4.07, 30.77], [1.52, 9.66, 29.86], [-4.43, 5.47, 27.63], [3.07, 10.04, 26.08], [-0.56, 10.79, 25.77], [4.03, 5.93, 47.1], [1.88, 5.48, 46.29], [2.01, 3.3, 45.36], [2.28, 7.06, 43.12], [-6.61, 11.81, 42.25], [0.24, 4.44, 41.38], [3.96, 5.75, 39.29], [1.81, 5.34, 38.4], [1.93, 3.14, 37.53], [2.27, 7.05, 35.44], [-6.61, 11.81, 34.55], [0.24, 4.44, 33.69], [3.96, 5.75, 31.59], [1.76, 5.35, 30.77], [1.85, 3.18, 29.85], [2.09, 6.85, 27.74], [-6.44, 11.88, 26.66], [0.39, 3.9, 26.09], [1.0, 2.04, 47.1], [-1.15, 1.59, 46.29], [5.04, 7.18, 45.36], [-0.76, 3.18, 43.12], [-9.65, 7.93, 42.25], [3.28, 8.32, 41.38], [0.92, 1.87, 39.29], [-1.22, 1.46, 38.4], [4.96, 7.03, 37.53], [-0.76, 3.16, 35.44], [-9.65, 7.93, 34.55], [3.28, 8.32, 33.69], [0.92, 1.87, 31.59], [-1.27, 1.48, 30.77], [4.91, 7.06, 29.87], [-1.33, 3.13, 27.5], [-9.42, 8.13, 26.98], [3.6, 7.73, 26.17], [-2.71, 11.1, 47.1], [-4.86, 10.65, 46.29], [-4.73, 8.47, 45.36], [-4.46, 12.24, 43.12], [-3.25, 9.23, 42.25], [-6.49, 9.62, 41.38], [-2.78, 10.93, 39.29], [-4.93, 10.52, 38.4], [-4.81, 8.32, 37.53], [-4.47, 12.22, 35.44], [-3.25, 9.23, 34.55], [-6.49, 9.62, 33.69], [-2.78, 10.93, 31.59], [-4.91, 10.5, 30.63], [-4.75, 8.28, 29.87], [-4.24, 12.22, 27.41], [-3.45, 8.94, 26.59], [-6.4, 9.81, 25.52], [-5.74, 7.22, 47.1], [-7.89, 6.77, 46.29], [-1.7, 12.36, 45.36], [-7.49, 8.36, 43.12], [-6.28, 5.34, 42.25], [-3.46, 13.5, 41.38], [-5.81, 7.05, 39.29], [-7.96, 6.64, 38.4], [-1.78, 12.2, 37.53], [-7.5, 8.34, 35.44], [-6.28, 5.34, 34.55], [-3.46, 13.5, 33.69], [-5.81, 7.05, 31.59], [-7.94, 6.63, 30.62], [-1.74, 12.16, 29.86], [-7.13, 8.34, 27.3], [-6.57, 5.25, 26.63], [-3.66, 13.87, 25.76]], "relaxed_positions_A": [[-2.02, 11.27, 6.66], [-4.05, 10.19, 7.19], [-2.02, 7.83, 7.24], [-2.02, 13.36, 7.61], [-4.04, 12.32, 8.36], [-4.04, 9.67, 9.53], [-2.02, 8.57, 10.26], [-8.09, 6.31, 10.47], [-4.04, 11.81, 10.66], [-2.02, 10.73, 11.37], [-2.02, 8.09, 12.65], [-8.08, 6.99, 13.41], [-4.04, 12.5, 13.57], [-2.02, 10.24, 13.74], [-4.04, 9.15, 14.49], [-8.08, 6.51, 15.78], [-4.04, 13.18, 16.53], [-2.02, 10.92, 16.7], [-4.04, 8.66, 16.86], [-4.04, 15.34, 17.62], [-4.06, 12.71, 18.9], [-2.04, 11.61, 19.62], [-4.05, 9.35, 19.84], [-4.05, 14.85, 20.02], [-2.03, 13.76, 20.75], [-2.05, 11.07, 21.94], [-4.04, 10.04, 22.77], [-6.08, 7.79, 23.01], [-1.98, 13.21, 23.07], [-4.04, 12.14, 23.71], [-4.05, 3.5, 6.66], [-0.01, 10.19, 7.19], [2.02, 7.83, 7.24], [-4.04, 5.59, 7.61], [-0.0, 12.32, 8.36], [-0.0, 9.67, 9.53], [2.02, 8.57, 10.26], [-4.04, 6.31, 10.47], [-0.0, 11.81, 10.66], [2.02, 10.73, 11.37], [2.02, 8.09, 12.65], [-4.04, 6.99, 13.41], [-6.06, 4.73, 13.57], [2.02, 10.24, 13.74], [0.0, 9.15, 14.49], [-4.04, 6.51, 15.78], [-6.06, 5.42, 16.53], [-4.04, 3.16, 16.7], [0.0, 8.66, 16.86], [-6.06, 7.57, 17.62], [-6.08, 4.94, 18.89], [-4.04, 3.85, 19.61], [-0.0, 9.35, 19.79], [-6.07, 7.09, 20.0], [-4.04, 6.01, 20.72], [-4.02, 3.31, 21.91], [0.01, 10.02, 22.64], [-2.01, 7.83, 23.04], [-4.04, 5.49, 23.05], [0.03, 12.16, 23.54], [-6.07, 11.27, 6.66], [-8.09, 10.19, 7.19], [-6.07, 7.83, 7.24], [4.04, 5.59, 7.61], [2.02, 4.56, 8.36], [-8.09, 9.67, 9.53], [-6.07, 8.57, 10.26], [4.04, 6.31, 10.47], [2.02, 4.05, 10.66], [-6.06, 10.73, 11.37], [-6.06, 8.09, 12.65], [4.04, 6.99, 13.41], [2.02, 4.73, 13.57], [-6.06, 10.24, 13.74], [-8.08, 9.15, 14.49], [4.04, 6.51, 15.78], [2.02, 5.42, 16.53], [-6.06, 10.92, 16.7], [-8.08, 8.66, 16.86], [2.02, 7.57, 17.62], [2.03, 4.94, 18.91], [-6.06, 11.61, 19.66], [-8.09, 9.35, 19.84], [2.03, 7.09, 20.02], [4.05, 5.99, 20.8], [-6.06, 11.09, 22.0], [-8.1, 10.06, 22.73], [0.01, 0.04, 23.11], [4.02, 5.48, 23.16], [2.01, 4.43, 23.66], [-0.0, 3.5, 6.66], [-2.03, 2.42, 7.19], [-0.0, 0.06, 7.24], [-0.0, 5.59, 7.61], [-2.02, 4.56, 8.36], [-2.02, 1.91, 9.53], [-0.0, 0.81, 10.26], [-0.0, 6.31, 10.47], [-2.02, 4.05, 10.66], [0.0, 2.96, 11.37], [0.0, 0.32, 12.65], [0.0, 6.99, 13.41], [-2.02, 4.73, 13.57], [0.0, 2.48, 13.74], [4.04, 9.15, 14.49], [0.0, 6.51, 15.78], [-2.02, 5.42, 16.53], [0.0, 3.16, 16.7], [4.04, 8.66, 16.86], [-2.02, 7.57, 17.62], [-2.01, 4.94, 18.89], [0.0, 3.85, 19.64], [-2.01, 1.58, 19.83], [-2.02, 7.09, 20.01], [-0.0, 6.0, 20.75], [-0.0, 3.32, 21.97], [-2.03, 2.32, 22.73], [2.0, 7.83, 22.96], [-0.01, 5.5, 23.11], [-2.05, 4.46, 23.59], [0.7, 8.44, 47.05], [-1.45, 7.98, 46.24], [-1.33, 5.81, 45.31], [-1.05, 9.57, 43.07], [0.16, 6.56, 42.2], [-3.09, 6.95, 41.33], [0.63, 8.26, 39.24], [-1.52, 7.85, 38.35], [-1.4, 5.65, 37.48], [-1.06, 9.55, 35.39], [0.16, 6.56, 34.51], [-3.09, 6.95, 33.64], [0.63, 8.26, 31.54], [-1.58, 7.88, 30.73], [-1.49, 5.7, 29.79], [-1.27, 9.42, 27.59], [0.11, 6.27, 26.57], [-3.2, 6.72, 25.98], [-2.33, 4.55, 47.05], [-4.48, 4.1, 46.24], [1.71, 9.69, 45.31], [-4.09, 5.69, 43.07], [-2.87, 2.68, 42.2], [-0.06, 10.83, 41.33], [-2.41, 4.38, 39.24], [-4.56, 3.97, 38.35], [1.63, 9.54, 37.48], [-4.09, 5.67, 35.39], [-2.87, 2.68, 34.51], [-0.06, 10.83, 33.64], [-2.41, 4.38, 31.54], [-4.62, 4.0, 30.76], [1.56, 9.6, 29.81], [-4.37, 5.49, 27.64], [3.07, 10.05, 26.15], [-0.49, 10.79, 25.81], [4.07, 5.85, 47.05], [1.92, 5.4, 46.24], [2.04, 3.22, 45.31], [2.31, 6.98, 43.07], [-6.58, 11.73, 42.2], [0.28, 4.36, 41.33], [3.99, 5.67, 39.24], [1.85, 5.26, 38.35], [1.97, 3.06, 37.48], [2.31, 6.97, 35.39], [-6.58, 11.73, 34.51], [0.28, 4.36, 33.64], [3.99, 5.67, 31.54], [1.78, 5.26, 30.75], [1.9, 3.09, 29.8], [2.06, 6.87, 27.79], [-6.46, 11.81, 26.82], [0.38, 3.92, 26.18], [1.04, 1.96, 47.05], [-1.12, 1.51, 46.24], [5.08, 7.1, 45.31], [-0.72, 3.1, 43.07], [-9.61, 7.85, 42.2], [3.31, 8.24, 41.33], [0.96, 1.79, 39.24], [-1.19, 1.38, 38.35], [5.0, 6.95, 37.48], [-0.72, 3.08, 35.39], [-9.61, 7.85, 34.51], [3.31, 8.24, 33.64], [0.96, 1.79, 31.54], [-1.23, 1.39, 30.74], [4.96, 6.97, 29.81], [-1.31, 3.09, 27.6], [-9.48, 8.04, 27.04], [3.56, 7.73, 26.22], [-2.67, 11.02, 47.05], [-4.82, 10.57, 46.24], [-4.69, 8.4, 45.31], [-4.42, 12.16, 43.07], [-3.21, 9.15, 42.2], [-6.46, 9.54, 41.33], [-2.74, 10.85, 39.24], [-4.89, 10.44, 38.35], [-4.77, 8.24, 37.48], [-4.43, 12.14, 35.39], [-3.21, 9.15, 34.51], [-6.46, 9.54, 33.64], [-2.74, 10.85, 31.54], [-4.89, 10.43, 30.6], [-4.71, 8.2, 29.82], [-4.22, 12.17, 27.43], [-3.43, 8.99, 26.68], [-6.46, 9.73, 25.62], [-5.7, 7.14, 47.05], [-7.85, 6.69, 46.24], [-1.66, 12.28, 45.31], [-7.45, 8.28, 43.07], [-6.24, 5.26, 42.2], [-3.42, 13.42, 41.33], [-5.77, 6.97, 39.24], [-7.92, 6.56, 38.35], [-1.74, 12.12, 37.48], [-7.46, 8.26, 35.39], [-6.24, 5.26, 34.51], [-3.42, 13.42, 33.64], [-5.77, 6.97, 31.54], [-7.92, 6.55, 30.59], [-1.69, 12.08, 29.8], [-7.18, 8.27, 27.37], [-6.53, 5.23, 26.71], [-3.73, 13.82, 25.71]], "largest_force_eV_per_A": 0.077}, "run_times": ["structure search with the learned potential PET-MAD and D3 (228 atoms): 249 s on 16 vCPUs (Intel Xeon).", "r²SCAN+rVV10 potentials and edges of a bulk crystal in our DFT code, 2 runs (3 to 5 atoms): 5 to 14 s each on 16 vCPUs (AMD EPYC, Intel Xeon).", "HSE06 band edges of a bulk crystal in our DFT code, 2 runs (3 to 5 atoms): 8 to 12 s each on 16 vCPUs (AMD EPYC).", "r²SCAN+rVV10 relaxation of a slab in our DFT code, 3 runs (108 to 228 atoms): 98 to 1,579 s each on 16 vCPUs (AMD EPYC).", "r²SCAN+rVV10 single point of a slab in our DFT code, 3 runs (108 to 228 atoms): 45 to 340 s each on 16 vCPUs (AMD EPYC)."]}